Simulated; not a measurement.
{"series": "The size of Cd on a site of Ge in crystals with a gap, at the charge -2", "what_changes": "the host", "about": "These values are gathered from the members' own records, and the series may have further members that aren't given here. A pair of members is compared in the methods that have both. The methods disagree on it if two put it in opposite orders, each by more than any stated margin, and it's otherwise too close to tell if one is within that margin. Signs are counted likewise. A percentage is null where the mean size is within the margin. Agreement between methods doesn't show that they're right.", "quantities": [{"quantity": "the relaxation volume with the Fermi level tied to the valence band's edge, in Å³", "methods_and_checks": ["Plane-wave PAW DFT, from supercells' stresses, with each method on its own lattice. Against measurements, and as a share of their mean size, HSE06 missed the volumes of 12 dopants in Si, Ge, GaAs and diamond by 20% on average, the pressure shifts of 16 levels in Si, Ge, GaAs and InP by 19%, and the traceless dipoles of 6 defects in Si and diamond by 26%, with every clear sign right. Most of those levels' shifts are largely the band's own. No other host was checked, and so no oxide or nitride."], "members": [{"member": "germanium", "note": "This volume may depend on the supercell."}, {"member": "rutile GeO2", "HSE06": 16.2, "DD-r²SCAN": 15.6, "r²SCAN": 16.2}]}]}